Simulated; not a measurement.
{"series": "Ru clusters on bare monoclinic ZrO₂(-111)", "what_changes": "the number of atoms", "about": "These values are gathered from the members' own records, and the series may have further members that aren't given here. A pair of members is compared in the methods that have both. The methods disagree on it if two put it in opposite orders, each by more than any stated margin, and it's otherwise too close to tell if one is within that margin. Signs are counted likewise. A percentage is null where the mean size is within the margin. Agreement between methods doesn't show that they're right.", "quantities": [{"quantity": "binding of the last atom, against a lone adatom, in eV", "methods_and_checks": ["Slab DFT in our DFT code, on the lowest flat and heaped clusters that a search with learned potentials and DFT found. Each semilocal method relaxed those, and any hybrid's or VASP's values are single points. A positive binding is a gain. One that breaks or much stretches a bond of the slab counts as reacted, and is used only where no other was found, or where most clusters react. A cluster is heaped if an atom sits on top of others, or stands over 1.2 Å above one and clearly further from the slab, so an upright one counts. Any other is called flat, and can be tilted, puckered or even three-dimensional. Either may be a saddle. This method missed our own marks against measurements. In r²SCAN+rVV10, dimers' binding on metals had a median error of 47% (0.09 eV; always guessing the measured median gives 34%), too strong in 6 of 14, with the right sign in 10 of 11 changes over 0.1 eV. Lone atoms' binding, nearly all on metals, had a median error of 26% (0.53 eV; always guessing the measured median gives 15%), too strong in 21 of 26, with the right sign in 48 of 62 changes over 0.1 eV. Whether the flat cluster of six is the lower gave the observed wetting in 50 of 59 pairs, and wrongly said 'wets' in 9 and 'does not wet' in 0, while guessing that metals alone are wetted gets 50. No nitride, silica or passivated face was among these. The search can miss a form's lowest cluster, and the slab, its mesh or a sheet's cell can be too small. A search of twice the effort from another seed, on 25 random pairs whose surface mostly stays intact, ended over 0.1 eV lower for 8 of 129 structures and as much higher for 1 (by at most 1.2 eV, or 11% of that one's binding against free atoms). It found 6 forms that the first hadn't, and missed 3. With a denser mesh (and a metal one layer thicker) or a wider sheet, the binding per atom of 12 clusters of four against free atoms moved by at most 0.09 eV (2%). Heaped less flat moved by at most 0.11 eV (10% of its mean size), but for one case whose new search missed the lowest heap, by 2.0 eV."], "members": [{"member": "2 atoms", "note": "Its own record lists doubts.", "r²SCAN+rVV10": 1.56, "PBEsol": 1.32, "rev-vdW-DF2": 1.34, "HSE06+D3(BJ)": 1.47}, {"member": "3 atoms", "note": "Its flat form's atoms differ in height by 1.0 Å, so that form isn't a level layer. Its own record lists doubts.", "r²SCAN+rVV10": 1.65, "PBEsol": 1.79, "rev-vdW-DF2": 1.79}, {"member": "4 atoms", "note": "Its own record lists doubts.", "r²SCAN+rVV10": 2.2, "PBEsol": 2.06, "rev-vdW-DF2": 2.14}, {"member": "5 atoms", "note": "Its own record lists doubts.", "r²SCAN+rVV10": 2.6, "PBEsol": 2.83, "rev-vdW-DF2": 2.69}, {"member": "6 atoms", "note": "Its flat form's atoms differ in height by 0.8 Å, so that form isn't a level layer. Its own record lists doubts.", "r²SCAN+rVV10": 2.12, "PBEsol": 2.62, "rev-vdW-DF2": 2.51}], "agreement": {"margin": 0.05, "all methods": {"on_each_member's_sign": {"agree": 5, "disagree": 0}, "on_each_pair's_order": {"agree": 9, "disagree": 1}}, "PBEsol against r²SCAN+rVV10": {"on_each_member's_sign": {"agree": 5, "disagree": 0}, "on_each_pair's_order": {"agree": 9, "disagree": 1}, "mean_difference": 0.098, "mean_absolute_difference_as_percent_of_the_mean_size": 12.3, "mean_absolute_difference_in_changes_between_members_as_percent_of_their_mean_size": 70.3}, "rev-vdW-DF2 against r²SCAN+rVV10": {"on_each_member's_sign": {"agree": 5, "disagree": 0}, "on_each_pair's_order": {"agree": 9, "disagree": 1}, "mean_difference": 0.068, "mean_absolute_difference_as_percent_of_the_mean_size": 8.9, "mean_absolute_difference_in_changes_between_members_as_percent_of_their_mean_size": 54.0}}}, {"quantity": "energy per atom over the bulk metal, in eV", "methods_and_checks": ["Slab DFT in our DFT code, on the lowest flat and heaped clusters that a search with learned potentials and DFT found. Each semilocal method relaxed those, and any hybrid's or VASP's values are single points. A positive binding is a gain. One that breaks or much stretches a bond of the slab counts as reacted, and is used only where no other was found, or where most clusters react. A cluster is heaped if an atom sits on top of others, or stands over 1.2 Å above one and clearly further from the slab, so an upright one counts. Any other is called flat, and can be tilted, puckered or even three-dimensional. Either may be a saddle. This method missed our own marks against measurements. In r²SCAN+rVV10, dimers' binding on metals had a median error of 47% (0.09 eV; always guessing the measured median gives 34%), too strong in 6 of 14, with the right sign in 10 of 11 changes over 0.1 eV. Lone atoms' binding, nearly all on metals, had a median error of 26% (0.53 eV; always guessing the measured median gives 15%), too strong in 21 of 26, with the right sign in 48 of 62 changes over 0.1 eV. Whether the flat cluster of six is the lower gave the observed wetting in 50 of 59 pairs, and wrongly said 'wets' in 9 and 'does not wet' in 0, while guessing that metals alone are wetted gets 50. No nitride, silica or passivated face was among these. The search can miss a form's lowest cluster, and the slab, its mesh or a sheet's cell can be too small. A search of twice the effort from another seed, on 25 random pairs whose surface mostly stays intact, ended over 0.1 eV lower for 8 of 129 structures and as much higher for 1 (by at most 1.2 eV, or 11% of that one's binding against free atoms). It found 6 forms that the first hadn't, and missed 3. With a denser mesh (and a metal one layer thicker) or a wider sheet, the binding per atom of 12 clusters of four against free atoms moved by at most 0.09 eV (2%). Heaped less flat moved by at most 0.11 eV (10% of its mean size), but for one case whose new search missed the lowest heap, by 2.0 eV."], "members": [{"member": "2 atoms", "note": "Its own record lists doubts.", "r²SCAN+rVV10": 3.24, "PBEsol": 3.5, "rev-vdW-DF2": 3.35}, {"member": "3 atoms", "note": "Its flat form's atoms differ in height by 1.0 Å, so that form isn't a level layer. Its own record lists doubts.", "r²SCAN+rVV10": 2.95, "PBEsol": 3.12, "rev-vdW-DF2": 2.97}, {"member": "4 atoms", "note": "Its own record lists doubts.", "r²SCAN+rVV10": 2.67, "PBEsol": 2.86, "rev-vdW-DF2": 2.7}, {"member": "5 atoms", "note": "Its own record lists doubts.", "r²SCAN+rVV10": 2.42, "PBEsol": 2.56, "rev-vdW-DF2": 2.42}, {"member": "6 atoms", "note": "Its flat form's atoms differ in height by 0.8 Å, so that form isn't a level layer. Its own record lists doubts.", "r²SCAN+rVV10": 2.34, "PBEsol": 2.39, "rev-vdW-DF2": 2.27}], "agreement": {"margin": 0.04, "all methods": {"on_each_member's_sign": {"agree": 5, "disagree": 0}, "on_each_pair's_order": {"agree": 10, "disagree": 0}}, "PBEsol against r²SCAN+rVV10": {"on_each_member's_sign": {"agree": 5, "disagree": 0}, "on_each_pair's_order": {"agree": 10, "disagree": 0}, "mean_difference": 0.162, "mean_absolute_difference_as_percent_of_the_mean_size": 5.9, "mean_absolute_difference_in_changes_between_members_as_percent_of_their_mean_size": 20.2}, "rev-vdW-DF2 against r²SCAN+rVV10": {"on_each_member's_sign": {"agree": 5, "disagree": 0}, "on_each_pair's_order": {"agree": 10, "disagree": 0}, "mean_difference": 0.018, "mean_absolute_difference_as_percent_of_the_mean_size": 1.7, "mean_absolute_difference_in_changes_between_members_as_percent_of_their_mean_size": 16.7}}}, {"quantity": "heaped less flat, for the whole cluster (positive if flat is lower), in eV", "methods_and_checks": ["Slab DFT in our DFT code, on the lowest flat and heaped clusters that a search with learned potentials and DFT found. Each semilocal method relaxed those, and any hybrid's or VASP's values are single points. A positive binding is a gain. One that breaks or much stretches a bond of the slab counts as reacted, and is used only where no other was found, or where most clusters react. A cluster is heaped if an atom sits on top of others, or stands over 1.2 Å above one and clearly further from the slab, so an upright one counts. Any other is called flat, and can be tilted, puckered or even three-dimensional. Either may be a saddle. This method missed our own marks against measurements. In r²SCAN+rVV10, dimers' binding on metals had a median error of 47% (0.09 eV; always guessing the measured median gives 34%), too strong in 6 of 14, with the right sign in 10 of 11 changes over 0.1 eV. Lone atoms' binding, nearly all on metals, had a median error of 26% (0.53 eV; always guessing the measured median gives 15%), too strong in 21 of 26, with the right sign in 48 of 62 changes over 0.1 eV. Whether the flat cluster of six is the lower gave the observed wetting in 50 of 59 pairs, and wrongly said 'wets' in 9 and 'does not wet' in 0, while guessing that metals alone are wetted gets 50. No nitride, silica or passivated face was among these. The search can miss a form's lowest cluster, and the slab, its mesh or a sheet's cell can be too small. A search of twice the effort from another seed, on 25 random pairs whose surface mostly stays intact, ended over 0.1 eV lower for 8 of 129 structures and as much higher for 1 (by at most 1.2 eV, or 11% of that one's binding against free atoms). It found 6 forms that the first hadn't, and missed 3. With a denser mesh (and a metal one layer thicker) or a wider sheet, the binding per atom of 12 clusters of four against free atoms moved by at most 0.09 eV (2%). Heaped less flat moved by at most 0.11 eV (10% of its mean size), but for one case whose new search missed the lowest heap, by 2.0 eV."], "members": [{"member": "3 atoms", "note": "Its flat form's atoms differ in height by 1.0 Å, so that form isn't a level layer. Its own record lists doubts.", "r²SCAN+rVV10": -0.04, "rev-vdW-DF2": 0.45}, {"member": "4 atoms", "note": "Its own record lists doubts.", "r²SCAN+rVV10": 0.13, "PBEsol": -0.11, "rev-vdW-DF2": 0.12, "HSE06+D3(BJ)": 0.19}, {"member": "5 atoms", "note": "Its own record lists doubts.", "r²SCAN+rVV10": -1.06, "PBEsol": -1.25, "rev-vdW-DF2": -1.21}, {"member": "6 atoms", "note": "Its flat form's atoms differ in height by 0.8 Å, so that form isn't a level layer. Its own record lists doubts.", "r²SCAN+rVV10": -1.58, "PBEsol": -1.99, "rev-vdW-DF2": -1.86, "HSE06+D3(BJ)": -0.9}], "agreement": {"margin": 0.05, "all methods": {"on_each_member's_sign": {"agree": 2, "disagree": 1, "too_close_to_tell": 1}, "on_each_pair's_order": {"agree": 5, "disagree": 1}}, "rev-vdW-DF2 against r²SCAN+rVV10": {"on_each_member's_sign": {"agree": 3, "disagree": 0, "too_close_to_tell": 1}, "on_each_pair's_order": {"agree": 5, "disagree": 1}, "mean_difference": 0.0125, "mean_absolute_difference_as_percent_of_the_mean_size": 33.1, "mean_absolute_difference_in_changes_between_members_as_percent_of_their_mean_size": 39.8}, "PBEsol against r²SCAN+rVV10": {"on_each_member's_sign": {"agree": 2, "disagree": 1}, "on_each_pair's_order": {"agree": 3, "disagree": 0}, "mean_difference": -0.28, "mean_absolute_difference_as_percent_of_the_mean_size": 30.3, "mean_absolute_difference_in_changes_between_members_as_percent_of_their_mean_size": 12.9}, "HSE06+D3(BJ) against r²SCAN+rVV10": {"on_each_member's_sign": {"agree": 2, "disagree": 0}, "on_each_pair's_order": {"agree": 1, "disagree": 0}, "mean_difference": 0.37, "mean_absolute_difference_as_percent_of_the_mean_size": 43.3, "mean_absolute_difference_in_changes_between_members_as_percent_of_their_mean_size": 36.3}}}]}